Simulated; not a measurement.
{"formula": "PaSe4Br6", "space_group": "P-1", "property": "Bader charges", "method": {"name": "r²SCAN+rVV10, with Bader's analysis of the density", "program": "our DFT code", "known_error": "In our tests on over 100 crystals, our DFT code's and VASP's mean charges of an element differed by 0.01 e in the median, and by about 0.3 e at most, in perchlorates, where our DFT code's match a calculation with all the electrons."}, "notes": ["Sites are numbered by element in the order of the structure's list, and are given only where an element's atoms differ by 0.05 e or more.", "A Bader charge is not an oxidation state: in a salt it's usually smaller, and in an alloy it also counts how the atoms share the space.", "Our own script averages the atoms' charges, and gives any maximum of the density on a bond between two like atoms of a non-metal or metalloid to those atoms.", "The values leave out spin–orbit coupling.", "The remaining notes are on the crystal's structure and ground state.", "Few compounds of Pa have been made, so a missing competing phase is likelier than usual.", "r²SCAN+rVV10 can choose the wrong magnetic order, or give one to a crystal that really has none."], "caution": "The crystal's structure or ground state is in some doubt; see the notes after the results.", "structure": {"cell": {"a": 6.593, "b": 6.779, "c": 8.463, "alpha": 93.03, "beta": 98.42, "gamma": 97.93}, "sites": [["Pa", "1a", 0, 0, 0], ["Se", "2i", 0.3076, 0.5294, 0.3569], ["Se", "2i", 0.3741, 0.2779, 0.5298], ["Br", "2i", 0.082, 0.8284, 0.7182], ["Br", "2i", 0.1961, 0.3484, 0.9289], ["Br", "2i", 0.3601, 0.9178, 0.164]], "relaxed_in": "r²SCAN+rVV10", "starting_structure": "a guess, made by putting other elements into another crystal's structure, and relaxing or resizing it with learned potentials"}, "values": {"mean_charges_e": {"Pa": 2.43, "Se": 0.15, "Br": -0.51}, "charges_of_unlike_sites_e": {"Se1": 0.18, "Se2": 0.13}, "mean_basin_volumes_Å3": {"Pa": 19.0, "Se": 30.4, "Br": 37.4}}, "ground_state": {"method": "r²SCAN+rVV10", "program": "our DFT code", "energy_above_hull_meV_per_atom": 11, "magnetic_order": "ferromagnetic", "kind_of_order_is_decided_in_this_method": false}, "notes_on_the_results": {"notes": ["The remaining notes are on the crystal's structure and ground state.", "The crystal's relaxation moved far from the starting structure.", "The magnetic order is undecided, since a rougher run with opposed spins, which are slight within the atomic spheres, ended near or below parallel spins and wasn't followed up.", "In r²SCAN+rVV10, a gap as narrow as this crystal's is often half the real one, or less."]}, "run_times": {"this_property": ["Our DFT code, r²SCAN+rVV10 single point with Bader charges (11 atoms, 120 k-points, spin-polarised): 95 s on 16 vCPUs (Intel Xeon)."]}}